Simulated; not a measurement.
{"series": "Adsorption of SiF4 on monoclinic HfO₂(-111)", "what_changes": "how the surface is ended", "about": "These values are gathered from the members' own records, and the series may have further members that aren't given here. A pair of members is compared in the methods that have both. The methods disagree on it if two put it in opposite orders, each by more than any stated margin, and it's otherwise too close to tell if one is within that margin. Signs are counted likewise. A percentage is null where the mean size is within the margin. Agreement between methods doesn't show that they're right.", "quantities": [{"quantity": "adsorption energy, in eV", "methods_and_checks": ["Plane-wave PAW DFT, with one adsorbate in a periodic slab's cell. A learned potential proposed the poses, r²SCAN+rVV10 relaxed the best, and the other functionals took its lowest structure, which they relaxed again on metals and left as it was elsewhere, so another form may be lower in them. Each value is for the lowest structure found in which the adsorbate stays whole, counted from the clean slab and the free adsorbate, and is negative for binding. A member that reacted in every start, or in effect in its lowest structure, is missing. Reactions weren't searched for and no barrier was calculated, so a member with no remark on a lower product may be only metastable too. Members can also differ in their cell, as each one's coverage shows, and unlike surfaces in their slab's thickness and in how fully they're ended."], "members": [{"member": "bare monoclinic HfO₂(-111)", "note": "0.8 per nm²; Si bonded to the surface's O at 1.64 Å; the search also met a lower product of a reaction, at -2.41 eV in r²SCAN+rVV10; its class is unchecked against measurements", "r²SCAN+rVV10": -2.07, "rev-vdW-DF2": -1.61, "RPBE-D3": -1.24, "HSE06-D3": -2.0, "ωB97M-V": -2.14}, {"member": "chlorinated monoclinic HfO₂(-111), with 2.3 terminal Cl and 6.9 bridging Cl per nm²", "note": "0.8 per nm²; no bond to the surface; its class is unchecked against measurements", "r²SCAN+rVV10": -0.29, "rev-vdW-DF2": -0.21, "RPBE-D3": -0.22, "HSE06-D3": -0.31, "ωB97M-V": -0.29}, {"member": "fluorinated monoclinic HfO₂(-111), with 18.3 F per nm²", "note": "0.8 per nm²; F bonded to the surface's Hf at 2.64 Å; counted from a metastable form of the clean slab; its class is unchecked against measurements", "r²SCAN+rVV10": -0.47, "rev-vdW-DF2": -0.25, "RPBE-D3": -0.12, "HSE06-D3": -0.41, "ωB97M-V": -0.46}, {"member": "hydroxylated monoclinic HfO₂(-111), with 2.3 terminal OH and 2.3 bridging OH per nm²", "note": "0.8 per nm²; F bonded to the surface's Hf at 2.16 Å, hydrogen-bonded; its class is unchecked against measurements", "r²SCAN+rVV10": -2.29, "rev-vdW-DF2": -1.75, "RPBE-D3": -1.26, "HSE06-D3": -2.19, "ωB97M-V": -2.27}, {"member": "hydroxylated monoclinic HfO₂(-111), with 2.3 terminal OH, 2.3 bridging OH and 2.3 H₂O per nm²", "note": "0.8 per nm²; F bonded to the surface's Hf at 2.18 Å, hydrogen-bonded, with 1 O–H bond of the slab opened; its class is unchecked against measurements", "r²SCAN+rVV10": -2.02, "rev-vdW-DF2": -1.56, "RPBE-D3": -1.16, "HSE06-D3": -1.93, "ωB97M-V": -2.02}], "agreement": {"margin": 0.05, "all methods": {"on_each_member's_sign": {"agree": 5, "disagree": 0}, "on_each_pair's_order": {"agree": 7, "disagree": 1, "too_close_to_tell": 2}}, "rev-vdW-DF2 against r²SCAN+rVV10": {"on_each_member's_sign": {"agree": 5, "disagree": 0}, "on_each_pair's_order": {"agree": 8, "disagree": 0, "too_close_to_tell": 2}, "mean_difference": 0.352, "mean_absolute_difference_as_percent_of_the_mean_size": 24.6, "mean_absolute_difference_in_changes_between_members_as_percent_of_their_mean_size": 20.7}, "RPBE-D3 against r²SCAN+rVV10": {"on_each_member's_sign": {"agree": 5, "disagree": 0}, "on_each_pair's_order": {"agree": 7, "disagree": 1, "too_close_to_tell": 2}, "mean_difference": 0.628, "mean_absolute_difference_as_percent_of_the_mean_size": 44.0, "mean_absolute_difference_in_changes_between_members_as_percent_of_their_mean_size": 43.4}, "HSE06-D3 against r²SCAN+rVV10": {"on_each_member's_sign": {"agree": 5, "disagree": 0}, "on_each_pair's_order": {"agree": 9, "disagree": 0, "too_close_to_tell": 1}, "mean_difference": 0.06, "mean_absolute_difference_as_percent_of_the_mean_size": 4.8, "mean_absolute_difference_in_changes_between_members_as_percent_of_their_mean_size": 4.8}, "ωB97M-V against r²SCAN+rVV10": {"on_each_member's_sign": {"agree": 5, "disagree": 0}, "on_each_pair's_order": {"agree": 9, "disagree": 0, "too_close_to_tell": 1}, "mean_difference": -0.008, "mean_absolute_difference_as_percent_of_the_mean_size": 1.4, "mean_absolute_difference_in_changes_between_members_as_percent_of_their_mean_size": 3.4}}}]}